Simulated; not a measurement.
{"property": "how strain changes a point defect's energies", "host": "hexagonal La2O3", "formula": "La2O3", "defect": "Si on a site of La paired with an interstitial H", "symbol": "Si_La–H_i", "method": "Plane-wave PAW DFT, in a supercell of 120 sites with one k-point away from Γ, Gaussian smearing of 0.01 eV and no symmetry, at 0 K and without vibrations, dispersion or spin–orbit coupling. Each charge starts from its own lowest site, structure and spin, which a search of many sites, rebonded shapes and random moves had found in r²SCAN and HSE06, without strain and with an older build. HSE06 relaxed the atoms to 0.005 eV/Å without strain, and to 0.01 at each strain of the series. DD-r²SCAN and r²SCAN each moved the atoms again, without strain. Each method has its own lattice and elastic constants, and its cutoff's middle is 510 eV in HSE06, 570 eV in DD-r²SCAN and 570 eV in r²SCAN. DD-r²SCAN is a dielectric-dependent global hybrid on r²SCAN, whose 22.5% of exact exchange is the inverse of r²SCAN's optical permittivity. Each relaxed cell was searched for lower electronic states. A strained one starts from the unstrained structure and magnetic order, so another form may come lower under strain. Dipoles come from the stress less the perfect supercell's, averaged over the defect's own symmetry. Charged formation energies have Kumagai and Oba's correction, with r²SCAN's static permittivity and its slope in the strain. Their dipoles take the band edge's own slope, in place of the program's estimated offset.", "known_error": "Against measurements, and as a share of their mean size, HSE06 missed the volumes of 12 dopants in Si, Ge, GaAs and diamond by 20% on average, the pressure shifts of 16 levels in Si, Ge, GaAs and InP by 19%, and the traceless dipoles of 6 defects in Si and diamond by 26%, with every clear sign right. Most of those levels' shifts are largely the band's own. No other host was checked, and so no oxide or nitride.", "definitions": "Strain and stress are positive in tension. The conventional cell's a lies along x and its b in the plane of x and y, and tensors are listed as xx, yy, zz, yz, xz and xy. The elastic dipole is minus the formation energy's slope in the strain, with the atoms' chemical potentials fixed. The relaxation volume is that energy's slope in the pressure, where 1 Å³ is 6.24 meV/GPa. It's the crystal's change of volume at a fixed number of sites. An atom's listed neighbours are only its nearest, and may leave out bonds that are over about a tenth longer. A charged defect's values depend on where its electrons go, and have the Fermi level tied to the valence band's top unless they name the conduction band. Where a strain splits either edge, dipoles and slopes take its mean, while the series takes the highest valence state and the lowest conduction one. In this host two valleys of the valence band's top are nearly level, so its slope is a blend of theirs. Under biaxial strain the crystal is a film on the named plane with a free face, and under uniaxial stress a bar along the named direction with free sides, both by linear elasticity. Slopes are for the printed orientation under each equivalent plane or direction. The series takes at each sign the one that lowers the energy most, as if the defect could turn. Each charge is oriented and turned by itself, so the difference of two charges' printed slopes needn't be a level's. The values hold only for the printed form and its copies under the host's symmetry. Any form on an unlike site or along an unlike bond wasn't strained, though it can lie close in energy and have slopes of the other sign.", "notes": [], "host_crystal": {"space_group": "P-3m1", "a_b_c_Å": {"HSE06": [3.919, 3.919, 6.139], "DD-r²SCAN": [3.923, 3.923, 6.111], "r²SCAN": [3.935, 3.935, 6.127]}, "volume_per_atom_Å3": {"HSE06": 16.33, "DD-r²SCAN": 16.29, "r²SCAN": 16.43}, "bulk_modulus_GPa": {"HSE06": 117, "DD-r²SCAN": 121, "r²SCAN": 116}, "elastic_constants_in_HSE06_GPa": {"C11": 215, "C12": 127, "C13": 83, "C14": 35, "C24": -35, "C33": 138, "C44": 63, "C56": 35, "C66": 44}, "band_gap_eV": {"HSE06": 5.28, "DD-r²SCAN": 6.05, "r²SCAN": 4.23}, "gap_under_pressure_meV_per_GPa": {"HSE06": 5.2, "DD-r²SCAN": 3.0, "r²SCAN": 1.8}, "dipole_to_add_per_unit_charge_for_the_conduction_band_in_HSE06_eV": [3.6, 3.6, -1.3, 0.0, 0.0, 0.0]}, "states": [{"charge": 2, "net_spin_μB": 0, "structure_in_HSE06": {"point_group_within_0.1_Å": "1", "in_words": "One Si has 4 O at 1.64 to 1.67 Å, and lies 0.89 Å from a site of La, which in the perfect crystal has 7 neighbours at a mean 2.53 Å. One H lies between the sites, with 1 O at 0.97 Å. The host's other largest moves are O by 0.75 Å, O by 0.65 Å, O by 0.65 Å and O by 0.40 Å.", "nearest_atoms_Å": ["H 0.72 -0.48 0.90", "Si -0.72 0.48 -0.91", "O 1.38 -0.73 1.57", "O 0.68 1.27 -0.57", "O -0.65 -1.10 -0.45", "O -2.12 1.28 -0.60", "O -0.71 0.42 -2.57", "O -0.69 3.10 1.60"]}, "Bader_charges_and_volumes_in_HSE06": "Si +3.27 e and 3.1 Å³; H +0.58 e and 1.8 Å³; the perfect host's La +2.13 e and 18.6 Å³; the perfect host's O -1.42 e and 14.8 Å³", "elastic_dipole_eV": {"HSE06": [-7.9, -6.3, 7.3, 1.3, -2.1, 1.2], "DD-r²SCAN": [-9.7, -8.2, 6.7, 1.2, -2.1, 1.3], "r²SCAN": [-10.0, -8.6, 7.5, 1.2, -2.0, 1.2]}, "relaxation_volume_Å3": {"HSE06": 2.4, "DD-r²SCAN": 1.3, "r²SCAN": 1.9}, "relaxation_volume_with_the_Fermi_level_at_the_conduction_band_Å3": {"HSE06": 4.1, "DD-r²SCAN": 2.3, "r²SCAN": 2.5}, "slopes_of_the_formation_energy": {"meV_per_%_of_biaxial_strain": {"(0 0 1)": {"HSE06": 231, "DD-r²SCAN": 263, "r²SCAN": 282}}, "meV_per_%_of_strain_under_uniaxial_stress": {"[1 0 0]": {"HSE06": 65, "DD-r²SCAN": 73, "r²SCAN": 75}, "[1 1 0]": {"HSE06": -8, "DD-r²SCAN": 6, "r²SCAN": 13}, "[0 1 0]": {"HSE06": 60, "DD-r²SCAN": 73, "r²SCAN": 75}}}}, {"charge": 0, "net_spin_μB": 0, "structure_in_HSE06": {"point_group_within_0.1_Å": "m", "in_words": "One H lies between the sites, with 3 La at 2.45 to 2.50 Å, 7 O at 2.50 to 2.87 Å and 3 La at 2.85 to 2.96 Å. One Si has 4 O at 1.64 to 1.67 Å, and lies 0.93 Å from a site of La, which in the perfect crystal has 7 neighbours at a mean 2.53 Å. One O has 1 Si at 1.64 Å and 3 La at 2.63 to 2.70 Å, and lies 0.70 Å from a site of O, which in the perfect crystal has 4 neighbours at a mean 2.38 Å. The host's other largest moves are O by 0.64 Å, O by 0.64 Å, O by 0.41 Å and O by 0.36 Å.", "nearest_atoms_Å": ["O 0.00 0.32 0.38", "H 0.00 -2.25 -0.40", "Si 0.00 1.92 0.02", "O 1.40 2.73 0.34", "O -1.39 2.73 0.34", "O 0.00 1.87 -1.65", "La 1.91 -1.42 0.90", "La -1.91 -1.42 0.90", "La 0.00 -0.51 -2.20", "O 2.05 -1.40 -1.56", "O -2.05 -1.40 -1.56", "O 2.04 -3.73 0.33", "O -2.04 -3.73 0.33", "O 0.00 -2.44 2.42", "La 0.00 -4.79 0.90", "O 0.00 -4.89 -1.50", "La 1.95 -3.71 -2.08", "La -1.95 -3.71 -2.08", "O -2.27 0.59 2.56", "O 0.00 4.55 2.55"]}, "Bader_charges_and_volumes_in_HSE06": "H -0.61 e and 7.8 Å³; Si +3.27 e and 3.1 Å³; O -1.60 e and 16.2 Å³", "elastic_dipole_eV": {"HSE06": [-5.0, -7.6, 4.4, -0.4, 0.0, 0.0], "DD-r²SCAN": [-7.1, -9.7, 3.1, -0.4, 0.0, 0.0], "r²SCAN": [-6.7, -9.1, 3.0, -0.3, 0.0, 0.0]}, "relaxation_volume_Å3": {"HSE06": 0.3, "DD-r²SCAN": -1.4, "r²SCAN": -1.4}, "slopes_of_the_formation_energy": {"meV_per_%_of_biaxial_strain": {"(0 0 1)": {"HSE06": 179, "DD-r²SCAN": 208, "r²SCAN": 196}}, "meV_per_%_of_strain_under_uniaxial_stress": {"[1 0 0]": {"HSE06": 5, "DD-r²SCAN": 16, "r²SCAN": 16}, "[1 1 0], [0 1 0]": {"HSE06": 43, "DD-r²SCAN": 52, "r²SCAN": 48}}}}, {"charge": -2, "net_spin_μB": 0, "structure_in_HSE06": {"point_group_within_0.1_Å": "1", "in_words": "One Si has 3 O at 1.71 to 1.81 Å, and lies 0.95 Å from a site of La, which in the perfect crystal has 7 neighbours at a mean 2.53 Å. One H lies between the sites, with 3 La at 2.46 to 2.57 Å, 7 O at 2.52 to 2.83 Å and 3 La at 2.75 to 2.93 Å. The host's other largest moves are O by 0.94 Å, O by 0.63 Å, O by 0.53 Å and O by 0.47 Å.", "nearest_atoms_Å": ["Si -1.49 -1.27 0.86", "H 1.49 1.27 -0.86", "O -0.59 -0.21 -0.13", "O -1.96 -2.61 -0.11", "O -0.12 -2.04 1.76", "La 1.77 -0.82 0.40", "La -0.29 2.41 0.41", "O 1.78 -0.96 -1.99", "O -0.39 2.51 -2.01", "La -0.12 0.27 -2.60", "O 1.61 3.74 -0.14", "O 3.78 0.27 -0.15", "La 3.57 2.53 0.42", "O 3.67 2.59 -1.97", "O 1.57 1.38 1.97", "La 1.65 3.60 -2.57", "La 3.66 0.32 -2.58", "O -2.10 1.91 2.06", "O -2.20 -0.75 -2.91"]}, "Bader_charges_and_volumes_in_HSE06": "Si +1.82 e and 13.2 Å³; H -0.61 e and 7.8 Å³", "elastic_dipole_eV": {"HSE06": [8.4, 9.0, 5.4, 1.2, -2.9, -2.5], "DD-r²SCAN": [6.9, 7.6, 4.0, 1.2, -2.9, -2.5], "r²SCAN": [7.6, 8.3, 2.8, 1.0, -2.7, -2.3]}, "relaxation_volume_Å3": {"HSE06": 9.1, "DD-r²SCAN": 6.9, "r²SCAN": 6.5}, "relaxation_volume_with_the_Fermi_level_at_the_conduction_band_Å3": {"HSE06": 7.5, "DD-r²SCAN": 6.0, "r²SCAN": 5.9}, "slopes_of_the_formation_energy": {"meV_per_%_of_biaxial_strain": {"(0 0 1)": {"HSE06": -109, "DD-r²SCAN": -94, "r²SCAN": -123}}, "meV_per_%_of_strain_under_uniaxial_stress": {"[1 0 0]": {"HSE06": -3, "DD-r²SCAN": -4, "r²SCAN": -10}, "[1 1 0]": {"HSE06": -14, "DD-r²SCAN": -11, "r²SCAN": -17}, "[0 1 0]": {"HSE06": -38, "DD-r²SCAN": -40, "r²SCAN": -44}}}}], "levels": [{"transition": "(+2/0)", "above_the_valence_band_eV": {"HSE06": 3.55, "DD-r²SCAN": 3.97, "r²SCAN": 2.77}, "growth_of_its_distance_from_the_valence_band_meV_per_GPa": {"HSE06": -7, "DD-r²SCAN": -9, "r²SCAN": -10}, "growth_of_its_distance_from_the_conduction_band_meV_per_GPa": {"HSE06": 12, "DD-r²SCAN": 12, "r²SCAN": 12}}, {"transition": "(0/-2)", "above_the_valence_band_eV": {"HSE06": 4.76, "DD-r²SCAN": 5.34, "r²SCAN": 4.03}, "growth_of_its_distance_from_the_valence_band_meV_per_GPa": {"HSE06": 27, "DD-r²SCAN": 26, "r²SCAN": 25}, "growth_of_its_distance_from_the_conduction_band_meV_per_GPa": {"HSE06": -22, "DD-r²SCAN": -23, "r²SCAN": -23}}], "agreement_of_the_methods": "Each of the defect's volumes and slopes has 3 methods. Of the 20 that aren't close to zero, they differ on the sign of 2 (the uniaxial slope for the charge +2 on [1 1 0] and the volume of the charge 0), and their range is a median 22% of the largest size. They agree on the order of the charges' volumes.", "series_in_HSE06": {"hydrostatic_pressure": {"volume_change_%": [-1.5, 0.0, 1.5], "pressure_GPa": [1.81, 0.0, -1.7], "band_gap_eV": [5.284, 5.28, 5.272], "charge_+2": {"change_in_formation_energy_meV": [25, 0, -41], "the_same_at_the_conduction_band_meV": [34, 0, -56], "mean_distance_from_Si_to_its_4_nearest_O_Å": [1.647, 1.649, 1.651], "mean_distance_from_H_to_its_1_nearest_O_Å": [0.971, 0.971, 0.97]}, "charge_0": {"change_in_formation_energy_meV": [-8, 0, -17], "mean_distance_from_H_to_its_3_nearest_La_Å": [2.459, 2.466, 2.473], "mean_distance_from_Si_to_its_4_nearest_O_Å": [1.648, 1.649, 1.65]}, "charge_-2": {"change_in_formation_energy_meV": [79, 0, -107], "mean_distance_from_Si_to_its_3_nearest_O_Å": [1.745, 1.746, 1.746], "mean_distance_from_H_to_its_4_nearest_La_Å": [2.555, 2.561, 2.568]}, "(+2/0)_above_the_valence_band_eV": [3.537, 3.554, 3.566], "(0/-2)_above_the_valence_band_eV": [4.807, 4.764, 4.719]}, "biaxial_strain_on_(0 0 1)": {"strain_%": [-2.0, -1.0, 0.0, 1.0, 2.0], "stress_GPa": [-5.24, -2.52, 0.0, 2.3, 4.39], "volume_change_per_unit_strain": 0.79, "band_gap_eV": [5.377, 5.353, 5.28, 5.163, 5.05], "rise_of_the_valence_top_beyond_its_mean_slope_meV": [62, 15, 0, 29, 56], "charge_+2": {"change_in_formation_energy_meV": [-455, -230, 0, 254, 429], "the_same_at_the_conduction_band_meV": [-260, -83, 0, 21, -30], "mean_distance_from_Si_to_its_4_nearest_O_Å": [1.643, 1.646, 1.649, 1.652, 1.653], "mean_distance_from_H_to_its_1_nearest_O_Å": [0.973, 0.972, 0.971, 0.969, 0.97]}, "charge_0": {"change_in_formation_energy_meV": [-449, -202, 0, 152, 241], "mean_distance_from_H_to_its_3_nearest_La_Å": [2.471, 2.469, 2.466, 2.464, 2.469], "mean_distance_from_Si_to_its_4_nearest_O_Å": [1.642, 1.646, 1.649, 1.652, 1.654]}, "charge_-2": {"change_in_formation_energy_meV": [23, 60, 0, -185, -408], "mean_distance_from_Si_to_its_3_nearest_O_Å": [1.748, 1.748, 1.746, 1.743, 1.739], "mean_distance_from_H_to_its_4_nearest_La_Å": [2.529, 2.544, 2.561, 2.579, 2.598]}, "(+2/0)_above_the_valence_band_eV": [3.557, 3.567, 3.554, 3.503, 3.46], "(0/-2)_above_the_valence_band_eV": [5.0, 4.895, 4.764, 4.595, 4.44]}, "uniaxial_stress_along_[1 0 0]_unless_another_is_named": {"strain_%": [-1.0, 0.0, 1.0], "stress_GPa": [-0.83, 0.0, 0.81], "volume_change_per_unit_strain": 0.13, "band_gap_eV": [5.257, 5.28, 5.249], "rise_of_the_valence_top_beyond_its_mean_slope_meV": [35, 0, 14], "charge_+2": {"direction": ["[1 0 0]", null, "[1 1 0]"], "change_in_formation_energy_meV": [2, 0, 14], "the_same_at_the_conduction_band_meV": [-43, 0, -47], "mean_distance_from_Si_to_its_4_nearest_O_Å": [1.648, 1.649, 1.649], "mean_distance_from_H_to_its_1_nearest_O_Å": [0.973, 0.971, 0.971]}, "charge_0": {"direction": ["[1 1 0]", null, "[1 0 0]"], "change_in_formation_energy_meV": [-49, 0, -2], "mean_distance_from_H_to_its_3_nearest_La_Å": [2.467, 2.466, 2.466], "mean_distance_from_Si_to_its_4_nearest_O_Å": [1.648, 1.649, 1.649]}, "charge_-2": {"direction": ["[1 0 0]", null, "[0 1 0]"], "change_in_formation_energy_meV": [-74, 0, -76], "mean_distance_from_Si_to_its_3_nearest_O_Å": [1.746, 1.746, 1.745], "mean_distance_from_H_to_its_4_nearest_La_Å": [2.552, 2.561, 2.555]}, "(+2/0)_above_the_valence_band_eV": [3.528, 3.554, 3.546], "(0/-2)_above_the_valence_band_eV": [4.752, 4.764, 4.727]}}, "run_times": ["HSE06 relaxation and search for lower states of the perfect supercell, in the DFT code (120 atoms): 48 s on one H200.", "HSE06 relaxation and search for lower states, in the DFT code, 3 runs (121 atoms): 30 to 31 s each on one H200.", "HSE06 relaxations and searches for lower states under strain of the perfect supercell, in the DFT code, 5 runs (120 atoms): 47 to 87 s each on one H200.", "HSE06 relaxations and searches for lower states under strain, in the DFT code, 3 runs (121 atoms): 187 to 208 s each on one H200.", "DD-r²SCAN relaxation and search for lower states of the perfect supercell, in the DFT code (120 atoms): 39 s on one H200.", "DD-r²SCAN relaxation and search for lower states, in the DFT code, 3 runs (121 atoms): 40 to 41 s each on one H200.", "r²SCAN relaxation and search for lower states of the perfect supercell, in the DFT code (120 atoms): 177 s on 8 vCPUs (AMD EPYC).", "r²SCAN relaxation and search for lower states, in the DFT code, 3 runs (121 atoms): 229 to 244 s each on 8 vCPUs (AMD EPYC)."]}